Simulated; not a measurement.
{"material": "Pmc2₁ AlGaN₂(100) [wurtzite (11-20)] on C2/c Ta₂O₅(100)", "family": "junctions of semiconductors and insulators", "design": {"substrate": "Ta2O5", "film": "AlGaN2", "fit": 1}, "method": "One abrupt interface between two stoichiometric slabs in vacuum, at 0 K, with the film strained to the substrate. Indices are on the axes of each space group's standard setting. Each crystal was relaxed beforehand in r²SCAN+rVV10 in VASP. The learned potential PET-MAD ranked its faces and endings, and with D3 chose the arrangement, and but for magnetic metals and some other magnets set the film's thinning and inner displacements and each slab's far face, which DFT holds as they are. r²SCAN+rVV10 in our DFT code (PAW, 480 eV, dipole correction) relaxed up to 6 Å on each side of the interface, and the same atoms of each slab alone, for up to three pairs of endings. The values are those of the pair with the highest work of separation less the cost of its two cuts, which is the potential's less what the bare slabs gain in DFT. Band edges are those of the unstrained bulk crystals in HSE06, plus any spin–orbit shift from r²SCAN in VASP, lined up by the atoms' potentials in each slab's middle, and followed to the interface along any field there.", "check_against_measurements": {"summary": "The valence offsets were compared with published measurements on 103 pairs, whatever face was measured, and the conduction offsets on 40, many of them derived from measured gaps. They were 0.91 and 0.93 eV off (root mean square). Half of the valence offsets were within 0.38 eV, but 19 missed by over 1 eV, and the worst by 3.9 eV. Sorted afterwards, those with a face that is said to be made neutral by a partly filled plane, or with a warning of a field, did no better than predicting no change, and those with a gap of over 6 eV were about 1.2 eV off. The work and the dipole are unchecked. About a fifth of the library was added after this comparison: most of its magnets, ordered alloys and semimetals, every crystal of over 24 atoms, and those with Pr, Nd or a noble gas.", "properties": {"valence offset": {"bar": "missed, with a mean error in a change of 0.92 eV, against a bar of 0.35 and 1.76 for predicting no change", "least_change_taken_as_resolved": "0.95 eV"}, "conduction offset": {"bar": "missed, with a mean error in a change of 0.70 eV, against a bar of 0.35 and 1.42 for predicting no change", "least_change_taken_as_resolved": "0.95 eV"}}}, "known_limit": "Our DFT code often warns that a k-mesh, which is shifted off Γ, lacks the crystal's symmetry. For 107 bulk crystals with that warning, the HSE06 gaps were within 0.1 eV of VASP's. Its effect on the slabs is untested.", "warnings": ["Under this face, AlGaN₂'s ordered cell has planes with unlike shares of Ga and Al, where a random alloy's are alike. So its bare levels and the values belong to this ordering and ending, and needn't be the alloy's.", "This is the B form of Ta₂O₅, which is made under pressure, and not the form of usual films.", "AlGaN₂ is a small ordered cell, which stands for a crystal whose mixed atoms are usually disordered. Its gap and band edges may differ from a random one's by a few tenths of an eV.", "Nothing tests how far the two crystals would react in time, or whether this interface could be grown. Other faces, endings or oxygen contents can give very different values."], "substrate": {"formula": "Ta2O5", "space_group": "C2/c", "lattice_lengths_A": [12.798, 4.838, 5.511], "face": "(100)", "cells_in_the_ending": 1, "outer_planes_before_relaxing": "O₂, Ta₂ at 0.8 Å, O₂ at 1.2 Å, O₂ at 2.5 Å", "on_the_relaxed_bare_face": "each element's outermost atom lies at a depth of 0.0 Å for O and 0.8 Å for Ta", "hse06_gap_eV": 4.69, "r2scan_rvv10_gap_without_spin_orbit_coupling_eV": 3.68, "spin_orbit_coupling_included": true, "bare_ionisation_energy_eV": 8.86, "bare_electron_affinity_eV": 4.18}, "film": {"formula": "AlGaN2", "space_group": "Pmc2_1", "lattice_lengths_A": [3.141, 5.435, 5.088], "face": "(100)", "cells_in_the_ending": 1, "outer_planes_before_relaxing": "Al₂N₂, Ga₂N₂ at 1.6 Å", "on_the_relaxed_bare_face": "each element's outermost atom lies at a depth of 0.0 Å for N, 0.2 Å for Al and 1.6 Å for Ga", "note": "The lattice lengths are the unstrained crystal's, and the bare levels the strained film's.", "hse06_gap_eV": 4.39, "r2scan_rvv10_gap_without_spin_orbit_coupling_eV": 3.55, "spin_orbit_coupling_included": true, "bare_ionisation_energy_eV": 6.59, "bare_electron_affinity_eV": 2.2}, "fit": "1 cell of AlGaN₂(100) on 1 of Ta₂O₅(100), with [001] along [010], in 26.7 Å² and 90 atoms; the film is strained by +1.4% and −4.9% in the plane and +1.1% along its normal", "values": {"valence_offset_eV": 1.06, "conduction_offset_eV": 0.77, "work_of_separation_J_per_m2": 2.74, "shortest_distance_across_A": 1.81, "interface_dipole_eV": -1.21, "alignment": "staggered (type II), with the lower conduction edge in Ta₂O₅ and the higher valence edge in AlGaN₂"}, "standard_errors": {}, "definitions": {"valence_offset_eV": "The film's valence edge less the substrate's.", "conduction_offset_eV": "The film's conduction edge less the substrate's.", "work_of_separation_J_per_m2": "The energy to part the interface into two relaxed slabs, with the film still strained.", "shortest_distance_across_A": "The shortest distance between an atom of the substrate and one of the film.", "interface_dipole_eV": "How far joining raises the film's levels against the substrate's, from where a common vacuum level puts them."}, "search": ["the learned potential PET-MAD, with D3's dispersion, relaxed 32 placings of 2 pairs of endings, and has a work of separation of 2.73 J/m² for this one", "Ta₂O₅ ends, before relaxing and in one cell of its face, in O₂, Ta₂ at 0.8 Å, O₂ at 1.2 Å, O₂ at 2.5 Å", "AlGaN₂ ends, before relaxing and in one cell of its face, in Al₂N₂, Ga₂N₂ at 1.6 Å", "AlGaN₂'s indices are on its ordered cell's axes, and its (100) is the (11-20) face of its parent wurtzite"], "other_endings": ["in the same DFT with AlGaN₂ ending in Ga₂N₂, Al₂N₂ at 1.6 Å, which ranks 0.58 J/m² behind: valence offset +0.86 eV, conduction offset +0.56 eV, dipole −1.11 eV and work of separation 2.15 J/m², with a bare ionisation energy of 6.89 eV for AlGaN₂ and Ga–O nearest across (its joined cell's furthest atom, of O, moved 0.61 Å)"], "bonding": "shortest distance across 1.81 Å (Al–O, the film's atom first); contacts within 1.17 times their covalent radii and 0.7 Å of both atoms' shortest: Al–O 7.5 per nm² at 1.81–1.89 Å, N–Ta 7.5 per nm² at 2.15–2.19 Å", "structure": {"cell_A": [[4.838, 0.0, 0.0], [0.0, 5.511, 0.0], [0.0, 0.0, 50.4]], "symbols": "O O Ta Ta O O O O O O Ta Ta O O O O Ta Ta O O O O O O Ta Ta O O O O Ta Ta O O O O O O Ta Ta O O Ga Ga N N Al Al N N Ga Ga N N Al Al N N Ga Ga N N Al Al N N Ga Ga N N Al Al N N Ga Ga N N Al Al N N Ga Ga N N Al Al N N", "substrate_atoms": 42, "positions_from_the_learned_potential_A": [[0.14, 5.14, 7.07], [4.69, 2.39, 7.07], [1.07, 3.65, 7.88], [3.75, 0.89, 7.88], [2.27, 2.12, 7.89], [2.56, 4.88, 7.89], [4.34, 0.99, 9.68], [0.49, 3.74, 9.68], [2.7, 2.86, 11.02], [2.14, 0.11, 11.02], [3.64, 1.34, 11.41], [1.2, 4.09, 11.41], [4.49, 5.05, 12.22], [0.35, 2.29, 12.22], [2.77, 1.22, 13.33], [2.07, 3.98, 13.33], [3.61, 4.94, 14.15], [1.23, 2.19, 14.15], [4.56, 3.41, 14.53], [0.27, 0.66, 14.53], [1.96, 2.55, 15.88], [2.88, 5.3, 15.88], [0.27, 4.44, 17.22], [4.56, 1.68, 17.22], [1.23, 2.91, 17.61], [3.61, 0.15, 17.61], [2.07, 1.12, 18.42], [2.77, 3.88, 18.42], [0.35, 2.8, 19.53], [4.49, 0.05, 19.53], [1.2, 0.99, 20.34], [3.65, 3.75, 20.34], [2.13, 4.97, 20.75], [2.71, 2.22, 20.73], [4.32, 4.1, 22.09], [0.51, 1.42, 22.06], [2.89, 0.61, 23.55], [2.17, 3.28, 23.72], [3.7, 4.48, 23.86], [1.18, 1.7, 23.82], [4.4, 2.52, 24.65], [0.68, 5.22, 24.17], [3.25, 4.03, 43.14], [0.83, 2.52, 43.14], [1.44, 4.25, 43.33], [3.86, 2.3, 43.33], [0.93, 5.13, 41.78], [3.35, 1.42, 41.78], [3.91, 5.15, 41.75], [1.49, 1.4, 41.75], [3.35, 4.19, 40.14], [0.93, 2.36, 40.14], [1.42, 4.24, 40.16], [3.84, 2.31, 40.16], [0.93, 5.12, 38.57], [3.35, 1.43, 38.57], [3.91, 5.15, 38.57], [1.49, 1.4, 38.57], [3.35, 4.2, 36.99], [0.93, 2.35, 36.99], [1.43, 4.23, 36.99], [3.84, 2.33, 36.99], [0.93, 5.12, 35.4], [3.35, 1.44, 35.4], [3.91, 5.15, 35.4], [1.49, 1.4, 35.4], [3.35, 4.2, 33.81], [0.93, 2.35, 33.81], [1.43, 4.23, 33.81], [3.84, 2.33, 33.81], [0.93, 5.12, 32.23], [3.35, 1.44, 32.23], [3.91, 5.15, 32.23], [1.49, 1.4, 32.23], [3.36, 4.2, 30.65], [0.94, 2.35, 30.64], [1.43, 4.23, 30.64], [3.85, 2.32, 30.65], [0.93, 5.12, 29.07], [3.35, 1.43, 29.06], [3.91, 5.15, 29.07], [1.49, 1.4, 29.05], [3.34, 4.19, 27.49], [0.96, 2.37, 27.45], [1.42, 4.23, 27.47], [3.87, 2.33, 27.5], [0.88, 5.21, 25.98], [3.44, 1.48, 25.89], [3.84, 5.14, 25.94], [1.59, 1.42, 25.92]], "relaxed_positions_A": [[0.14, 5.14, 7.07], [4.69, 2.39, 7.07], [1.07, 3.65, 7.88], [3.75, 0.89, 7.88], [2.27, 2.12, 7.89], [2.56, 4.88, 7.89], [4.34, 0.99, 9.68], [0.49, 3.74, 9.68], [2.7, 2.86, 11.02], [2.14, 0.11, 11.02], [3.64, 1.34, 11.41], [1.2, 4.09, 11.41], [4.49, 5.05, 12.22], [0.35, 2.29, 12.22], [2.77, 1.22, 13.33], [2.07, 3.98, 13.33], [3.61, 4.94, 14.15], [1.23, 2.19, 14.15], [4.56, 3.41, 14.53], [0.27, 0.66, 14.53], [1.96, 2.55, 15.88], [2.88, 5.3, 15.88], [0.27, 4.44, 17.22], [4.56, 1.68, 17.22], [1.23, 2.91, 17.61], [3.61, 0.15, 17.61], [2.07, 1.12, 18.42], [2.77, 3.88, 18.42], [0.35, 2.81, 19.53], [4.49, 0.05, 19.53], [1.19, 1.01, 20.34], [3.65, 3.76, 20.35], [2.14, 4.99, 20.75], [2.7, 2.24, 20.73], [4.34, 4.1, 22.09], [0.49, 1.42, 22.05], [2.88, 0.61, 23.54], [2.17, 3.26, 23.74], [3.7, 4.48, 23.86], [1.17, 1.69, 23.82], [4.4, 2.52, 24.65], [0.68, 5.22, 24.17], [3.24, 4.03, 43.15], [0.82, 2.51, 43.15], [1.44, 4.25, 43.34], [3.86, 2.29, 43.34], [0.93, 5.13, 41.79], [3.34, 1.41, 41.79], [3.91, 5.14, 41.76], [1.49, 1.4, 41.76], [3.35, 4.19, 40.15], [0.93, 2.35, 40.15], [1.42, 4.23, 40.18], [3.84, 2.31, 40.18], [0.92, 5.11, 38.59], [3.34, 1.43, 38.59], [3.9, 5.15, 38.59], [1.48, 1.39, 38.59], [3.35, 4.19, 37.0], [0.93, 2.35, 37.0], [1.42, 4.22, 37.0], [3.84, 2.32, 37.0], [0.93, 5.11, 35.42], [3.35, 1.43, 35.42], [3.91, 5.15, 35.42], [1.49, 1.4, 35.42], [3.35, 4.19, 33.83], [0.93, 2.35, 33.83], [1.42, 4.22, 33.83], [3.84, 2.32, 33.83], [0.93, 5.11, 32.24], [3.35, 1.43, 32.24], [3.91, 5.15, 32.24], [1.49, 1.4, 32.24], [3.35, 4.19, 30.66], [0.93, 2.35, 30.65], [1.42, 4.23, 30.65], [3.84, 2.32, 30.66], [0.92, 5.12, 29.07], [3.35, 1.43, 29.07], [3.9, 5.15, 29.08], [1.49, 1.4, 29.06], [3.33, 4.19, 27.49], [0.95, 2.37, 27.46], [1.41, 4.23, 27.47], [3.87, 2.33, 27.51], [0.87, 5.2, 25.98], [3.44, 1.48, 25.89], [3.83, 5.14, 25.93], [1.59, 1.41, 25.92]], "largest_force_eV_per_A": 0.073}, "run_times": ["structure search with the learned potential PET-MAD and D3 (90 atoms): 274 s on 16 vCPUs (AMD EPYC).", "r²SCAN+rVV10 potentials and edges of a bulk crystal in our DFT code, 2 runs (8 to 14 atoms): 5 to 9 s each on 16 vCPUs (AMD EPYC, Intel Xeon).", "HSE06 band edges of a bulk crystal in our DFT code, 2 runs (8 to 14 atoms): 7 to 10 s each on 16 vCPUs (AMD EPYC).", "r²SCAN+rVV10 relaxation of a slab in our DFT code, 5 runs (42 to 90 atoms): 29 to 233 s each on 16 vCPUs (AMD EPYC, Intel Xeon).", "r²SCAN+rVV10 single point of a slab in our DFT code, 5 runs (42 to 90 atoms): 16 to 69 s each on 16 vCPUs (AMD EPYC, Intel Xeon)."]}